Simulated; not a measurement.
{"material": "amorphous Si₅₀Y₂₆Sc₂₄ oxide", "family": "silicate, aluminate and oxynitride glasses", "design": {"Al": 0, "Mg": 0, "Sr": 0, "La": 0, "Y": 26, "Sc": 24, "Ta": 0, "Ti": 0, "nitrogen": 0}, "nominal_atomic_percent": {"Si": 18.18, "Y": 9.46, "Sc": 8.73, "O": 63.64}, "method": "One small cell of this glass, which a learned potential quenched from the melt. r²SCAN in the DFT code relaxed the atoms without spin, in a cell whose volume the potential had set, and HSE06 was run on the result. A gap lies between a cell's highest filled and lowest empty levels at Γ, so tail and defect states count. The formation energy is from the elements' crystals and O₂ and N₂ molecules, with no correction. The quench is many orders of magnitude faster than any real melt's, and the glass has no hydrogen or pores, so a deposited film may be denser or lighter. This composition may crystallise or unmix when it is really melted.", "check_against_measurements": "None of these values has been checked against measurements.", "atoms_in_the_cell": {"O": 49, "Sc": 7, "Si": 14, "Y": 7}, "shows_crystalline_order": false, "formation_energy_ev_per_atom": -3.327, "r2scan_gap_ev": 4.259, "hse06_gap_ev": 5.413, "relaxation": {"converged": true, "steps": 6, "energy_change_ev": -0.111, "largest_force_left_ev_per_angstrom": 0.055}, "structure_from_the_learned_potential": {"cubic_cell_side_angstrom": 10.074, "positions_angstrom": {"O": [[7.658, 5.116, 5.277], [4.297, 5.05, 8.113], [10.051, 3.937, 4.785], [4.15, 7.705, 0.684], [7.134, 6.477, 1.266], [5.266, 5.567, 2.762], [8.565, 3.072, 9.482], [0.036, 0.926, 7.959], [3.066, 4.993, 0.781], [6.845, 4.451, 7.949], [8.789, 5.823, 9.184], [2.468, 3.822, 6.784], [1.654, 5.319, 8.719], [2.469, 8.951, 2.329], [3.498, 1.939, 8.661], [8.12, 2.443, 5.492], [4.196, 1.48, 1.077], [2.697, 9.747, 9.893], [7.833, 3.716, 2.254], [2.764, 6.61, 6.677], [1.766, 1.384, 6.28], [4.716, 9.345, 3.906], [1.261, 8.769, 7.088], [5.552, 3.623, 0.25], [1.252, 2.722, 0.046], [4.991, 9.059, 6.574], [9.312, 4.043, 7.231], [9.866, 10.045, 5.341], [9.076, 9.434, 0.386], [2.536, 8.586, 4.899], [8.308, 9.072, 2.822], [1.124, 3.34, 2.654], [5.221, 10.064, 9.062], [3.712, 3.513, 3.215], [2.658, 0.993, 3.858], [4.567, 4.821, 5.219], [5.616, 2.167, 6.512], [9.583, 1.295, 2.236], [5.758, 7.353, 8.379], [6.883, 0.153, 5.134], [9.121, 6.486, 3.114], [2.646, 5.889, 3.627], [5.855, 2.22, 3.944], [7.265, 0.992, 1.137], [0.427, 5.288, 1.141], [1.576, 7.362, 0.383], [6.571, 7.64, 5.046], [7.351, 9.415, 7.781], [0.508, 6.934, 5.266]], "Sc": [[2.76, 3.037, 1.453], [9.656, 3.255, 1.242], [0.748, 5.389, 3.529], [1.476, 2.522, 8.16], [6.14, 2.521, 1.865], [7.314, 5.48, 2.994], [5.202, 3.249, 8.429]], "Si": [[3.091, 9.507, 3.713], [2.777, 5.228, 7.521], [8.541, 0.139, 1.746], [8.731, 3.978, 5.699], [0.714, 0.171, 6.675], [1.725, 5.704, 0.24], [4.032, 5.069, 3.676], [6.643, 1.772, 5.27], [5.745, 9.044, 5.122], [2.77, 8.446, 0.816], [3.914, 0.742, 9.722], [5.834, 8.927, 8.015], [1.758, 7.675, 5.958], [8.376, 4.428, 8.557]], "Y": [[5.277, 5.985, 0.324], [0.516, 1.8, 4.119], [8.778, 8.158, 4.668], [8.227, 0.785, 9.033], [5.897, 5.973, 6.549], [9.06, 7.172, 0.824], [3.727, 2.559, 5.242]]}}, "structure_relaxed_by_dft": {"cubic_cell_side_angstrom": 10.074, "positions_angstrom": {"O": [[7.662, 5.146, 5.258], [4.284, 5.059, 8.125], [10.05, 3.948, 4.782], [4.183, 7.731, 0.712], [7.131, 6.482, 1.267], [5.259, 5.518, 2.717], [8.53, 3.077, 9.457], [0.091, 0.893, 7.95], [3.05, 4.964, 0.781], [6.822, 4.444, 7.915], [8.732, 5.836, 9.151], [2.458, 3.797, 6.811], [1.66, 5.371, 8.716], [2.487, 8.954, 2.337], [3.519, 1.926, 8.71], [8.124, 2.469, 5.488], [4.187, 1.451, 1.117], [2.692, 9.729, 9.903], [7.816, 3.711, 2.231], [2.779, 6.576, 6.638], [1.828, 1.343, 6.289], [4.719, 9.417, 3.941], [1.28, 8.727, 7.096], [5.558, 3.601, 0.228], [1.231, 2.72, 0.034], [4.988, 9.132, 6.605], [9.295, 4.083, 7.219], [9.914, 10.013, 5.336], [9.071, 9.435, 0.414], [2.541, 8.587, 4.899], [8.306, 9.112, 2.858], [1.098, 3.366, 2.639], [5.23, 10.051, 9.119], [3.707, 3.489, 3.189], [2.625, 1.002, 3.836], [4.549, 4.812, 5.188], [5.619, 2.174, 6.528], [9.582, 1.311, 2.233], [5.756, 7.364, 8.365], [6.901, 0.181, 5.169], [9.126, 6.485, 3.085], [2.646, 5.875, 3.587], [5.857, 2.246, 3.969], [7.28, 1.018, 1.136], [0.396, 5.279, 1.102], [1.596, 7.348, 0.432], [6.549, 7.679, 5.077], [7.349, 9.422, 7.825], [0.513, 6.92, 5.246]], "Sc": [[2.728, 3.016, 1.442], [9.647, 3.25, 1.214], [0.74, 5.386, 3.516], [1.534, 2.461, 8.165], [6.121, 2.519, 1.867], [7.298, 5.475, 2.971], [5.19, 3.258, 8.438]], "Si": [[3.096, 9.525, 3.716], [2.767, 5.221, 7.524], [8.535, 0.152, 1.758], [8.728, 4.009, 5.697], [0.769, 0.139, 6.663], [1.72, 5.698, 0.248], [4.024, 5.046, 3.638], [6.648, 1.796, 5.294], [5.743, 9.097, 5.159], [2.787, 8.431, 0.83], [3.918, 0.715, 9.768], [5.826, 8.942, 8.038], [1.766, 7.65, 5.946], [8.35, 4.429, 8.538]], "Y": [[5.274, 5.992, 0.318], [0.483, 1.811, 4.117], [8.778, 8.134, 4.658], [8.277, 0.779, 9.033], [5.888, 5.97, 6.54], [9.045, 7.147, 0.803], [3.757, 2.538, 5.207]]}}, "run_times": ["a learned potential's quench at 7 K/ps in LAMMPS, 4 melts to a run, 4 runs (399 to 401 atoms): 4,276 to 5,055 s each on 4 vCPUs (AMD EPYC).", "a learned potential's quench of 6 small cells in LAMMPS (80 atoms): 306 s on 4 vCPUs (AMD EPYC).", "r²SCAN relaxation, 6 runs (77 to 80 atoms): 35 to 67 s each on 16 vCPUs (AMD EPYC).", "r²SCAN single point, 6 runs (77 to 80 atoms): 6 to 12 s each on 16 vCPUs (AMD EPYC, Intel Xeon).", "HSE06 single point, 6 runs (77 to 80 atoms): 19 to 22 s each on 16 vCPUs (AMD EPYC)."]}